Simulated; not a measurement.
{"material": "P6₃/mmc MoTe₂(0001) on Fm-3m PbSe(100)", "family": "junctions of semiconductors and insulators", "design": {"substrate": "PbSe", "film": "MoTe2", "fit": 1}, "method": "One abrupt interface between two stoichiometric slabs in vacuum, at 0 K, with the film strained to the substrate. Indices are on the axes of each space group's standard setting. Each crystal was relaxed beforehand in r²SCAN+rVV10 in VASP. The learned potential PET-MAD ranked its faces and endings, and with D3 chose the arrangement, and but for magnetic metals and some other magnets set the film's thinning and inner displacements and each slab's far face, which DFT holds as they are. r²SCAN+rVV10 in our DFT code (PAW, 480 eV, dipole correction) relaxed up to 6 Å on each side of the interface, and the same atoms of each slab alone, for up to three pairs of endings. The values are those of the pair with the highest work of separation less the cost of its two cuts, which is the potential's less what the bare slabs gain in DFT. Band edges are those of the unstrained bulk crystals in HSE06, plus any spin–orbit shift, lined up by the atoms' potentials in each slab's middle, and followed to the interface along any field there. The spin–orbit shifts of PbSe are HSE06's own, on that build. They're how far the whole zone's edges move, against the mean potential, when the coupling is turned on. The spin–orbit shifts of MoTe₂ are from r²SCAN in VASP.", "check_against_measurements": {"summary": "The valence offsets were compared with published measurements on 103 pairs, whatever face was measured, and the conduction offsets on 40, many of them derived from measured gaps. They were 0.91 and 0.93 eV off (root mean square). Half of the valence offsets were within 0.38 eV, but 19 missed by over 1 eV, and the worst by 3.9 eV. Sorted afterwards, those with a face that is said to be made neutral by a partly filled plane, or with a warning of a field, did no better than predicting no change, and those with a gap of over 6 eV were about 1.2 eV off. The work and the dipole are unchecked. About a fifth of the library was added after this comparison: most of its magnets, ordered alloys and semimetals, every crystal of over 24 atoms, and those with Pr, Nd or a noble gas.", "properties": {"valence offset": {"bar": "missed, with a mean error in a change of 0.92 eV, against a bar of 0.35 and 1.76 for predicting no change", "least_change_taken_as_resolved": "0.95 eV"}, "conduction offset": {"bar": "missed, with a mean error in a change of 0.70 eV, against a bar of 0.35 and 1.42 for predicting no change", "least_change_taken_as_resolved": "0.95 eV"}}}, "known_limit": "Our DFT code often warns that a k-mesh, which is shifted off Γ, lacks the crystal's symmetry. For 107 bulk crystals with that warning, the HSE06 gaps were within 0.1 eV of VASP's. Its effect on the slabs is untested.", "warnings": ["Nothing tests how far the two crystals would react in time, or whether this interface could be grown. Other faces, endings or oxygen contents can give very different values."], "caution": "Some of these results are doubtful; see the notes after them.", "substrate": {"formula": "PbSe", "space_group": "Fm-3m", "lattice_lengths_A": [6.145, 6.145, 6.145], "face": "(100)", "cells_in_the_ending": 1, "outer_planes_before_relaxing": "PbSe, PbSe at 3.1 Å", "on_the_relaxed_bare_face": "each element's outermost atom lies at a depth of 0.0 Å for Se and 0.1 Å for Pb", "hse06_gap_eV": 0.15, "r2scan_rvv10_gap_without_spin_orbit_coupling_eV": 0.57, "spin_orbit_coupling_included": true, "bare_ionisation_energy_eV": 4.52, "bare_electron_affinity_eV": 4.37}, "film": {"formula": "MoTe2", "space_group": "P6_3/mmc", "lattice_lengths_A": [3.546, 3.546, 14.239], "face": "(0001)", "cells_in_the_ending": 1, "outer_planes_before_relaxing": "Te, Mo at 1.8 Å", "on_the_relaxed_bare_face": "each element's outermost atom lies at a depth of 0.0 Å for Te and 1.8 Å for Mo", "note": "The lattice lengths are the unstrained crystal's, and the bare levels the strained film's.", "hse06_gap_eV": 1.19, "r2scan_rvv10_gap_without_spin_orbit_coupling_eV": 0.9, "spin_orbit_coupling_included": true, "bare_ionisation_energy_eV": 5.2, "bare_electron_affinity_eV": 4.0}, "fit": "5 cells of MoTe₂(0001) on 3 of PbSe(100), with [1-100] along [001], in 56.6 Å² and 108 atoms; the film is strained by +4.0% and +0.1% in the plane and −1.3% along its normal", "values": {"valence_offset_eV": -0.65, "conduction_offset_eV": 0.39, "work_of_separation_J_per_m2": 0.4, "shortest_distance_across_A": 3.76, "interface_dipole_eV": 0.03, "alignment": "straddling (type I), with the lower conduction edge in PbSe and the higher valence edge in PbSe"}, "standard_errors": {}, "definitions": {"valence_offset_eV": "The film's valence edge less the substrate's.", "conduction_offset_eV": "The film's conduction edge less the substrate's.", "work_of_separation_J_per_m2": "The energy to part the interface into two relaxed slabs, with the film still strained.", "shortest_distance_across_A": "The shortest distance between an atom of the substrate and one of the film.", "interface_dipole_eV": "How far joining raises the film's levels against the substrate's, from where a common vacuum level puts them."}, "search": ["the learned potential PET-MAD, with D3's dispersion, relaxed 32 placings, and has a work of separation of 0.42 J/m² for this one", "PbSe ends, before relaxing and in one cell of its face, in PbSe, PbSe at 3.1 Å", "MoTe₂ ends, before relaxing and in one cell of its face, in Te, Mo at 1.8 Å"], "other_endings": [], "bonding": "shortest distance across 3.76 Å (Te–Pb, the film's atom first); contacts within 1.17 times their covalent radii and 0.7 Å of both atoms' shortest: none", "structure": {"cell_A": [[4.345, 4.345, 0.0], [-8.69, 4.345, 0.0], [0.0, 0.0, 64.0]], "symbols": "Pb Se Pb Se Pb Se Pb Se Pb Se Pb Se Pb Se Pb Se Pb Se Pb Se Pb Se Pb Se Pb Se Pb Se Pb Se Pb Se Pb Se Pb Se Pb Se Pb Se Pb Se Pb Se Pb Se Pb Se Te Mo Te Te Mo Te Te Mo Te Te Mo Te Te Mo Te Te Mo Te Te Mo Te Te Mo Te Te Mo Te Te Mo Te Te Mo Te Te Mo Te Te Mo Te Te Mo Te Te Mo Te Te Mo Te Te Mo Te Te Mo Te Te Mo Te Te Mo Te", "substrate_atoms": 48, "positions_from_the_learned_potential_A": [[-2.18, 6.52, 7.37], [-4.35, 4.34, 7.35], [-4.35, 4.34, 10.25], [-2.18, 6.51, 10.25], [-2.17, 6.52, 13.46], [-4.35, 4.35, 13.46], [-4.35, 4.35, 16.53], [-2.17, 6.52, 16.53], [-2.17, 6.52, 19.6], [-4.35, 4.35, 19.6], [-4.35, 4.35, 22.67], [-2.17, 6.52, 22.67], [-2.19, 6.5, 25.88], [-4.37, 4.33, 25.86], [-4.35, 4.32, 28.8], [-2.2, 6.5, 28.76], [2.17, 2.17, 7.37], [-4.35, 8.68, 7.35], [4.34, 4.34, 10.25], [2.17, 2.17, 10.25], [2.17, 2.17, 13.46], [0.0, 0.0, 13.46], [0.0, 0.0, 16.53], [2.17, 2.17, 16.53], [2.17, 2.17, 19.6], [0.0, 0.0, 19.6], [0.0, 0.0, 22.67], [2.17, 2.17, 22.67], [2.15, 2.15, 25.88], [4.32, 4.32, 25.87], [-4.34, 8.67, 28.8], [2.13, 2.14, 28.76], [-2.18, 2.17, 7.37], [-0.0, 4.34, 7.35], [-0.0, 4.34, 10.25], [-2.18, 2.17, 10.25], [-2.17, 2.17, 13.46], [0.0, 4.35, 13.46], [0.0, 4.35, 16.53], [-2.17, 2.17, 16.53], [-2.17, 2.17, 19.6], [0.0, 4.35, 19.6], [0.0, 4.35, 22.67], [-2.17, 2.17, 22.67], [-2.18, 2.17, 25.88], [-0.01, 4.34, 25.86], [0.01, 4.33, 28.79], [-2.18, 2.17, 28.75], [-0.92, 6.03, 56.65], [1.09, 5.44, 54.88], [-0.92, 6.03, 53.11], [1.07, 5.41, 49.73], [-0.95, 6.0, 47.96], [1.07, 5.41, 46.19], [-0.95, 6.0, 42.71], [1.07, 5.42, 40.93], [-0.95, 6.01, 39.16], [1.05, 5.39, 35.77], [-0.97, 5.98, 34.0], [1.04, 5.38, 32.23], [-7.87, 4.29, 56.65], [-5.86, 3.7, 54.88], [-7.88, 4.29, 53.11], [-5.88, 3.67, 49.73], [-7.9, 4.26, 47.96], [-5.88, 3.67, 46.19], [-7.9, 4.27, 42.71], [-5.88, 3.68, 40.93], [-7.9, 4.27, 39.16], [-5.9, 3.66, 35.77], [-7.92, 4.25, 34.0], [-5.9, 3.66, 32.23], [-4.4, 5.16, 56.65], [-2.38, 4.57, 54.88], [-4.4, 5.16, 53.11], [-2.41, 4.54, 49.73], [-4.43, 5.13, 47.96], [-2.41, 4.54, 46.19], [-4.42, 5.14, 42.71], [-2.41, 4.55, 40.93], [-4.42, 5.14, 39.16], [-2.42, 4.52, 35.77], [-4.44, 5.12, 34.01], [-2.43, 4.52, 32.23], [-1.79, 2.55, 56.65], [0.23, 1.96, 54.88], [-1.79, 2.55, 53.11], [0.2, 1.93, 49.73], [-1.82, 2.53, 47.96], [0.2, 1.93, 46.19], [-1.82, 2.53, 42.71], [0.2, 1.94, 40.93], [-1.82, 2.53, 39.16], [0.18, 1.92, 35.77], [-1.84, 2.51, 34.0], [0.17, 1.91, 32.23], [1.69, 3.42, 56.65], [-4.99, 7.18, 54.88], [1.68, 3.42, 53.11], [-5.01, 7.15, 49.73], [1.66, 3.39, 47.96], [-5.02, 7.15, 46.19], [1.66, 3.4, 42.71], [-5.01, 7.15, 40.93], [1.66, 3.4, 39.16], [-5.03, 7.13, 35.77], [1.64, 3.37, 34.0], [-5.03, 7.13, 32.23]], "relaxed_positions_A": [[-2.18, 6.52, 7.37], [-4.35, 4.34, 7.35], [-4.35, 4.34, 10.25], [-2.18, 6.51, 10.25], [-2.17, 6.52, 13.46], [-4.35, 4.35, 13.46], [-4.35, 4.35, 16.53], [-2.17, 6.52, 16.53], [-2.17, 6.52, 19.6], [-4.35, 4.35, 19.6], [-4.35, 4.35, 22.67], [-2.17, 6.52, 22.67], [-2.18, 6.5, 25.85], [-4.36, 4.32, 25.86], [-4.35, 4.32, 28.77], [-2.2, 6.49, 28.76], [2.17, 2.17, 7.37], [-4.35, 8.68, 7.35], [4.34, 4.34, 10.25], [2.17, 2.17, 10.25], [2.17, 2.17, 13.46], [0.0, 0.0, 13.46], [0.0, 0.0, 16.53], [2.17, 2.17, 16.53], [2.17, 2.17, 19.6], [0.0, 0.0, 19.6], [0.0, 0.0, 22.67], [2.17, 2.17, 22.67], [2.16, 2.16, 25.85], [4.33, 4.32, 25.86], [-4.36, 8.67, 28.77], [2.14, 2.14, 28.76], [-2.18, 2.17, 7.37], [-0.0, 4.34, 7.35], [-0.0, 4.34, 10.25], [-2.18, 2.17, 10.25], [-2.17, 2.17, 13.46], [0.0, 4.35, 13.46], [0.0, 4.35, 16.53], [-2.17, 2.17, 16.53], [-2.17, 2.17, 19.6], [0.0, 4.35, 19.6], [0.0, 4.35, 22.67], [-2.17, 2.17, 22.67], [-2.18, 2.16, 25.85], [-0.0, 4.34, 25.85], [-0.02, 4.31, 28.77], [-2.17, 2.17, 28.76], [-0.92, 6.03, 56.65], [1.1, 5.44, 54.88], [-0.92, 6.03, 53.11], [1.07, 5.41, 49.73], [-0.95, 6.01, 47.96], [1.07, 5.42, 46.19], [-0.94, 6.01, 42.71], [1.08, 5.42, 40.93], [-0.94, 6.01, 39.16], [1.05, 5.39, 35.74], [-0.97, 5.99, 33.97], [1.05, 5.39, 32.21], [-7.87, 4.29, 56.65], [-5.85, 3.71, 54.88], [-7.87, 4.29, 53.11], [-5.88, 3.68, 49.73], [-7.9, 4.27, 47.96], [-5.88, 3.68, 46.19], [-7.9, 4.27, 42.71], [-5.88, 3.68, 40.93], [-7.89, 4.27, 39.16], [-5.89, 3.66, 35.75], [-7.91, 4.26, 33.99], [-5.89, 3.67, 32.22], [-4.39, 5.16, 56.65], [-2.38, 4.57, 54.88], [-4.39, 5.16, 53.11], [-2.4, 4.55, 49.73], [-4.42, 5.14, 47.96], [-2.4, 4.55, 46.19], [-4.42, 5.14, 42.71], [-2.4, 4.55, 40.93], [-4.42, 5.14, 39.16], [-2.42, 4.52, 35.75], [-4.43, 5.12, 33.99], [-2.42, 4.52, 32.2], [-1.78, 2.56, 56.65], [0.23, 1.97, 54.88], [-1.79, 2.56, 53.11], [0.21, 1.94, 49.73], [-1.81, 2.53, 47.96], [0.2, 1.94, 46.19], [-1.81, 2.53, 42.71], [0.21, 1.94, 40.93], [-1.81, 2.53, 39.16], [0.18, 1.93, 35.75], [-1.83, 2.51, 33.97], [0.18, 1.92, 32.2], [1.69, 3.43, 56.65], [-4.98, 7.18, 54.88], [1.69, 3.42, 53.11], [-5.01, 7.15, 49.73], [1.66, 3.4, 47.96], [-5.01, 7.15, 46.19], [1.66, 3.4, 42.71], [-5.01, 7.16, 40.93], [1.67, 3.4, 39.16], [-5.03, 7.14, 35.75], [1.65, 3.38, 33.97], [-5.01, 7.14, 32.22]], "largest_force_eV_per_A": 0.022}, "notes_on_the_results": {"warnings": ["Spin–orbit coupling may close or invert PbSe's gap, so its edges may be out by a few tenths of an eV.", "The comparison with measurements had no search of the whole zone, and took every spin–orbit shift from r²SCAN, so it doesn't test how the edges of PbSe are found here."]}, "run_times": ["structure search with the learned potential PET-MAD and D3 (108 atoms): 110 s on 16 vCPUs (AMD EPYC).", "r²SCAN+rVV10 potentials and edges of a bulk crystal in our DFT code, 2 runs (2 to 6 atoms): 4 s each on 16 vCPUs (AMD EPYC).", "HSE06 band edges of a bulk crystal in our DFT code, 2 runs (2 to 6 atoms): 6 to 31 s each on 16 vCPUs (AMD EPYC, Intel Xeon).", "r²SCAN+rVV10 relaxation of a slab in our DFT code, 3 runs (48 to 108 atoms): 38 to 425 s each on 16 vCPUs (AMD EPYC).", "r²SCAN+rVV10 single point of a slab in our DFT code, 3 runs (48 to 108 atoms): 16 to 150 s each on 16 vCPUs (AMD EPYC, Intel Xeon).", "HSE06 band edges of PbSe, at listed points and over the zone, in our DFT code (2 atoms): 9 s on 16 vCPUs (Intel Xeon).", "HSE06 band edges of PbSe over the zone, without and with spin–orbit coupling, each started from r²SCAN, in our DFT code (2 atoms): 41 s on 16 vCPUs (Intel Xeon).", "HSE06 band edges of MoTe₂, at listed points and over the zone, in our DFT code (6 atoms): 16 s on 16 vCPUs (AMD EPYC)."]}